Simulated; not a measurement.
{"film": "amorphous In–Ga–Zn oxide (In:Ga:Zn = 1:3:2)", "defect": "an oxygen vacancy", "series": "Oxygen vacancies in amorphous In–Ga–Zn oxide (In:Ga:Zn = 1:3:2), from site to site", "method": "Plane-wave PAW DFT in our DFT code, at the one k-point (¼, ¼, ¼) and at the film's own fixed lattice. r²SCAN found the structures, with the middle of a smooth cutoff at 330 eV in the searches and then at 540 eV. HSE06, DD-PBE0 and HISS are single points at those structures, at 510 eV. DD-PBE0 has 1/ε∞ = 0.294 of exact exchange, by the film's calculated ε∞, and HISS is a double range-separated hybrid. An even number of electrons was relaxed without spin, and then tested for a lower magnetic state in r²SCAN, but in the hybrids only at saddles with a narrow gap. \"HSE06, relaxed\" is no single point, but has each structure converged again in HSE06. At each charge DFT relaxed starting structures about the site, and for a full shell that stayed there a learned potential proposed more. The lowest form at the site was taken, which needn't be the lowest in the cell. Where hops were searched, it then settled, step by step, into any lower minimum that it reaches with its electrons kept, either over less than 0.2 eV or, if that minimum is no hop away, by a way no higher than its lowest hop. Values are for the settled form unless they say otherwise. A vacancy lies at that O site of the perfect film which is left over when all O are matched to those by the least movement, so it can move while trapped electrons stay on some of the same metals. An ionised one often settles at another site, and its main level then includes that move. Annealing, which wasn't done, would let an ionised one find lower sites and the glass close up further about it, and so raise its levels. A hop moves an O or H by over 1.5 Å to another site, or changes what an H is bonded to. It keeps any trapped electrons at every minimum and saddle on its way, and in r²SCAN has a barrier back of at least 0.15 eV. Its barrier is r²SCAN's highest saddle over the start, with no zero-point energy or correction for images. Where it has several, those within 0.1 eV of that one were tested too, and some lower ones, as where its prefactor is large. Its rate adds the waiting time over any of them that lengthens the wait by a quarter or more in some method. An untested one may still be the slowest. A rate is along that one way, and counts no time in any minimum but the start. A hop's end may fall further. A single hop may be undone, so these aren't the activation energies of diffusion. Climbing-image nudged elastic bands (NEBs) ran towards the likeliest neighbouring minima. A saddle was sought at each hump, and any that converged was relaxed down both sides, until saddles, or NEBs with no hump, joined the two ends, or a few rounds had run. The lowest hops found are given, with each sort of end in turn. Rates are from harmonic transition-state theory with quantum modes and no thermal expansion, times Skodje and Truhlar's tunnelling factor for a parabolic barrier. A prefactor is one saddle's rate divided by exp(−barrier/kT), so it includes the zero-point energy, which the barrier leaves out. Every method's rate has r²SCAN's prefactor, in which any other mode within 15 cm⁻¹ of zero counts as 15. The modes are the whole cell's, at the lower cutoff. Structures and charges are r²SCAN's. In, Ga and Zn count as bonded to O within 2.65, 2.35 and 2.5 Å, and to H within 2.45, 2.2 and 2.25. A bond to O is broken or made if it passes that by 0.15 Å on both sides. Coordinates are in Å from the O, the vacant site, the H or the middle of two H.", "film's_making": "The film is modelled by 8 cubic, periodic and stoichiometric cells of 168 atoms, with no surface and no hydrogen of their own. A learned potential cooled each from a melt, at 10 K/ps from 1,900 to 700 K, at no pressure. r²SCAN relaxed the cells to zero pressure, though a cube keeps a shear stress of about 1 GPa, and aged them: it put a vacancy (neutral, and +2) or a proton at each O, or a hydride beside each metal atom, relaxed, undid that and relaxed again, and kept any form that was over 0.04 eV lower with no O–O or metal–metal bond. A wider search can still find lower ones. A sputtered or ALD film isn't made so, and its structure may differ.", "known_errors": "At 34 sites r²SCAN's search was repeated with twice the effort and another seed. Of their 50 lowest barriers, 37 stayed within 0.05 eV. The rest moved by a median of 24%, and three several-fold, mostly as the defect began in another form. At the full cutoff and with opposite finite differences, 12 hops' r²SCAN prefactors moved by 0.08 of a decade (root mean square; 20%), but the harmonic approximation itself wasn't tested. Converged again in cells eight times as large, in r²SCAN at the lower cutoff, 61 barriers moved by 0.10 eV (root mean square; 12% of their mean), and most where the defect rearranges the film widely. Nine more had saddles whose filled level lay over r²SCAN's conduction edge or within 0.3 eV of it, and at least four of those ionised. Even with their electrons kept at the defect, the nine fell by 25% on average (17% in HSE06 at those structures), and two by over 75%. At the same structures, 31 r²SCAN barriers differed in VASP by 0.05 eV (root mean square; 6%). Against the RPA at the same structures, 36 barriers of defects with H were on average 12% lower in r²SCAN, and 7 to 8% in HSE06 and DD-PBE0, while HISS's scattered by 12%. For 24 of bare vacancies, the root mean square difference was 5% in HSE06 and DD-PBE0, 10% in r²SCAN and 14% in HISS. ", "lab_check": "We found no measured barrier or rate that is known to be this defect's, so these values are unchecked. Models of films' anneals and transistors' drift that were built on like calculations have missed their tests against measurements.", "cell": {"atoms": "In12 Ga36 Zn24 O96", "side_Å": 12.77, "film's_density_g/cm³": 5.48}, "site": "cell 6, site 122 (Ga2Zn2), an O that was chosen at random, apart from its cell's others", "charges": [{"charge": "+2", "start": {"vacant_O_site_in_the_perfect_film,_which_isn't_the_chosen_one": {"its_metals_(and_how_many_O_each_has)": "Ga at 1.84 Å (5 O), Ga at 1.86 Å (5 O), Zn at 1.97 Å (5 O)", "Bader_charge_e": -1.31, "electron's_potential_energy_over_the_mean_at_O_eV": 0.94}}, "search": "32 relaxations at neighbouring places, 59 NEBs and 60 saddles, after pooling with another search in this cell", "hops": [{"hop": "the vacancy moves", "saddles_on_the_way": 3, "at_the_highest": "a rearrangement on the way", "film's_change": {"furthest_move": "O by 2.17 Å", "move_over_0.5_Å": "4 O, 1 Zn and 1 Ga", "bonds_broken": "1 In–O, 2 Ga–O and 5 Zn–O", "bonds_made": "1 In–O, 2 Ga–O and 2 Zn–O"}, "saddle": {"its_unstable_mode_moves_most": "O", "moving_O's_metals": "Ga at 1.79 Å (5 O), Zn at 1.95 Å (4 O), Zn at 1.98 Å (4 O)", "atoms_within_3.5_Å_of_the_moving_O_xyz": "O 0.00 0.00 0.00; Ga 1.11 -0.95 1.03; Zn -0.99 1.64 0.36; Zn -0.93 -0.61 -1.64; O 2.31 -1.45 -0.58; Ga 1.83 -0.44 -2.10; O -2.60 0.17 -1.10; O 0.36 2.28 1.74; O -1.15 -2.46 -1.03; O -0.66 2.49 -1.35; O 0.17 0.03 -3.02; O 0.15 -0.38 3.07; O 0.48 -2.52 1.77; Zn 2.18 1.76 1.47; O 2.51 -0.18 1.95; In -2.74 -1.70 0.05", "imaginary_wavenumber_cm⁻¹": 72}, "end": {"metals_about_the_emptied_site": "Ga2Zn"}, "end_over_the_start_eV": {"r²SCAN": 0.41, "HSE06": 0.45, "DD-PBE0": 0.47, "HISS": 0.54, "HSE06, relaxed": 0.44}, "barrier_eV": {"r²SCAN": 0.58, "HSE06": 0.63, "DD-PBE0": 0.66, "HISS": 0.77, "HSE06, relaxed": 0.63}, "barrier's_range_across_methods": {"eV": 0.2, "percent_of_their_mean": 30}, "zero-point_change_eV": -0.04, "other_saddles_that_slow_it": [{"over_r²SCAN's_highest_eV": {"r²SCAN": -0.07, "HSE06": -0.08, "DD-PBE0": -0.07, "HISS": -0.05}, "imaginary_wavenumber_cm⁻¹": 94, "zero-point_change_eV": -0.04, "prefactor_THz": {"100 °C": 7.4, "250 °C": 6.1, "400 °C": 5.6}}], "rates": {"100 °C": {"prefactor_THz": 10.0, "log10_of_the_rate_per_second": {"r²SCAN": 5.2, "HSE06": 4.4, "DD-PBE0": 4.0, "HISS": 2.4, "HSE06, relaxed": 4.5}, "range_in_decades": 2.7}, "250 °C": {"prefactor_THz": 8.5, "log10_of_the_rate_per_second": {"r²SCAN": 7.3, "HSE06": 6.8, "DD-PBE0": 6.4, "HISS": 5.3, "HSE06, relaxed": 6.8}, "range_in_decades": 2.0}, "400 °C": {"prefactor_THz": 7.9, "log10_of_the_rate_per_second": {"r²SCAN": 8.4, "HSE06": 8.0, "DD-PBE0": 7.8, "HISS": 6.9, "HSE06, relaxed": 8.1}, "range_in_decades": 1.6}}, "notes": ["Its rates count the other saddle given too, while the barrier and the prefactor beside them are those of r²SCAN's highest alone. A height over it is from single points at both saddles, as the search left them, with spin tested only at a narrow gap. Relaxed HSE06 takes HSE06's."]}, {"hop": "the vacancy moves", "saddles_on_the_way": 2, "film's_change": {"furthest_move": "O by 1.95 Å", "move_over_0.5_Å": "6 O, 3 Ga and 1 Zn", "bonds_broken": "2 Ga–O and 3 Zn–O", "bonds_made": "3 Ga–O and 3 Zn–O"}, "saddle": {"its_unstable_mode_moves_most": "O", "moving_O's_metals": "Ga at 1.83 Å (4 O), Zn at 2.10 Å (6 O), Ga at 2.19 Å (6 O), Ga at 2.24 Å (5 O)", "atoms_within_3.5_Å_of_the_moving_O_xyz": "O 0.00 0.00 0.00; Ga 1.19 -0.16 1.38; Zn -1.63 1.31 0.03; Ga -1.61 -1.49 0.07; Ga -0.04 -0.69 -2.13; O -1.83 -0.07 -1.66; O -0.33 -2.24 -1.14; O 1.20 -1.98 1.77; O -0.55 2.65 -1.34; O 1.35 1.44 2.29; O -2.90 -0.20 0.94; O -1.13 2.67 1.40; Zn 1.19 2.43 -1.85; O 3.07 -0.38 1.41; O -1.61 -2.53 1.68; O -1.03 0.15 3.31", "imaginary_wavenumber_cm⁻¹": 114}, "end": {"metals_about_the_emptied_site": "Ga2Zn"}, "end_over_the_start_eV": {"r²SCAN": 0.94, "HSE06": 1.01, "DD-PBE0": 1.04, "HISS": 1.14, "HSE06, relaxed": 1.01}, "barrier_eV": {"r²SCAN": 1.36, "HSE06": 1.42, "DD-PBE0": 1.46, "HISS": 1.56, "HSE06, relaxed": 1.42}, "barrier's_range_across_methods": {"eV": 0.19, "percent_of_their_mean": 14}, "zero-point_change_eV": -0.01, "rates": {"100 °C": {"prefactor_THz": 3.7, "log10_of_the_rate_per_second": {"r²SCAN": -5.8, "HSE06": -6.6, "DD-PBE0": -7.1, "HISS": -8.5, "HSE06, relaxed": -6.6}, "range_in_decades": 2.6}, "250 °C": {"prefactor_THz": 3.6, "log10_of_the_rate_per_second": {"r²SCAN": -0.6, "HSE06": -1.1, "DD-PBE0": -1.5, "HISS": -2.5, "HSE06, relaxed": -1.1}, "range_in_decades": 1.9}, "400 °C": {"prefactor_THz": 3.6, "log10_of_the_rate_per_second": {"r²SCAN": 2.3, "HSE06": 1.9, "DD-PBE0": 1.7, "HISS": 0.9, "HSE06, relaxed": 1.9}, "range_in_decades": 1.5}}}, {"hop": "the vacancy moves", "saddles_on_the_way": 2, "at_the_highest": "a rearrangement on the way", "film's_change": {"furthest_move": "O by 2.57 Å", "move_over_0.5_Å": "3 O, 2 Ga and 1 Zn", "bonds_broken": "3 Ga–O and 4 Zn–O", "bonds_made": "2 Ga–O and 2 Zn–O"}, "saddle": {"its_unstable_mode_moves_most": "O", "moving_O's_metals": "Ga at 1.76 Å (4 O), Ga at 1.81 Å (6 O)", "atoms_within_3.5_Å_of_the_moving_O_xyz": "O 0.00 0.00 0.00; Ga 1.57 0.73 -0.30; Ga -1.18 -0.97 -0.98; O -1.39 -2.21 0.49; O -0.90 0.89 2.41; O 0.20 -1.46 -2.32; O -2.73 0.37 -0.18; Zn -1.67 1.92 -1.09; O 1.76 2.07 0.98; O 1.71 1.12 -2.12; O -1.29 0.66 -2.64; Ga -2.49 0.46 1.66; Ga -0.05 -2.68 1.58; O 3.23 -0.07 0.00; Ga 0.54 0.15 -3.19; O -0.77 3.17 0.10; In 0.12 2.70 2.04; O 0.80 -1.82 2.87", "imaginary_wavenumber_cm⁻¹": 108}, "end": {"metals_about_the_emptied_site": "Ga3"}, "end_over_the_start_eV": {"r²SCAN": 1.23, "HSE06": 1.3, "DD-PBE0": 1.31, "HISS": 1.29, "HSE06, relaxed": 1.29}, "barrier_eV": {"r²SCAN": 1.41, "HSE06": 1.46, "DD-PBE0": 1.46, "HISS": 1.43, "HSE06, relaxed": 1.46}, "barrier's_range_across_methods": {"eV": 0.05, "percent_of_their_mean": 4}, "zero-point_change_eV": 0.0, "rates": {"100 °C": {"prefactor_THz": 22.0, "log10_of_the_rate_per_second": {"r²SCAN": -5.7, "HSE06": -6.4, "DD-PBE0": -6.4, "HISS": -6.0, "HSE06, relaxed": -6.3}, "range_in_decades": 0.7}, "250 °C": {"prefactor_THz": 25.0, "log10_of_the_rate_per_second": {"r²SCAN": -0.2, "HSE06": -0.7, "DD-PBE0": -0.7, "HISS": -0.4, "HSE06, relaxed": -0.6}, "range_in_decades": 0.5}, "400 °C": {"prefactor_THz": 27.0, "log10_of_the_rate_per_second": {"r²SCAN": 2.9, "HSE06": 2.5, "DD-PBE0": 2.5, "HISS": 2.7, "HSE06, relaxed": 2.5}, "range_in_decades": 0.4}}}]}, {"charge": "0", "start": {"vacant_O_site_in_the_perfect_film": {"its_metals_(and_how_many_O_each_has)": "Ga at 1.84 Å (4 O), Zn at 1.98 Å (4 O), Ga at 2.01 Å (5 O), Zn at 2.16 Å (5 O)", "Bader_charge_e": -1.31, "electron's_potential_energy_over_the_mean_at_O_eV": -0.49}, "trapped_electrons": {"of_the_highest_filled_level": "Ga with 3 O has 21% (and gains 0.70 e), Zn with 3 O has 17% (and gains 0.43 e)", "closest_of_those_metals": "Ga–Zn at 2.56 Å, against 3.37 in the perfect film"}}, "search": "14 relaxations at neighbouring places, 12 NEBs and 12 saddles", "ionising": "It can give electrons to the conduction band. In r²SCAN the lowest such way found has its top 0.76 eV over the start. That is only an upper bound, and has no rate, since the band lies well over its true edge at this k-point. That way is lower than any hop that was found at this charge, so in r²SCAN it would probably ionise first.", "hops": [{"hop": "the vacancy moves", "saddles_on_the_way": 1, "film's_change": {"furthest_move": "O by 1.90 Å", "move_over_0.5_Å": "1 O", "bonds_broken": "1 Ga–O", "bonds_made": "1 Ga–O and 2 Zn–O"}, "saddle": {"its_unstable_mode_moves_most": "O", "moving_O's_metals": "Ga at 1.92 Å (4 O), Zn at 2.06 Å (4 O), Ga at 2.12 Å (4 O)", "atoms_within_3.5_Å_of_the_moving_O_xyz": "O 0.00 0.00 0.00; Ga -0.07 -1.77 0.72; Zn -1.26 1.34 -0.92; Ga 1.31 1.19 1.18; Ga 0.47 -0.71 -2.25; Zn -1.46 0.53 2.01; O 0.04 1.73 -2.34; O 2.60 -0.15 1.48; O 1.52 2.63 0.00; O 1.47 -2.77 0.47; O 0.17 -1.79 2.62; O -1.68 -2.61 0.66; O -3.06 0.15 1.03; O 2.24 -0.35 -2.55", "imaginary_wavenumber_cm⁻¹": 353}, "end": {"trapped_electrons": {"of_the_highest_filled_level": "Ga with 3 O has 26% (and gains 0.79 e), Ga with 4 O has 13% (and gains 0.39 e)", "closest_of_those_metals": "Ga–Ga at 2.63 Å, against 3.23 in the perfect film"}, "metals_about_the_emptied_site": "Ga2Zn2"}, "end_over_the_start_eV": {"r²SCAN": 0.21, "HSE06": 0.22, "DD-PBE0": 0.2, "HISS": 0.17, "HSE06, relaxed": 0.2}, "barrier_eV": {"r²SCAN": 1.54, "HSE06": 1.75, "DD-PBE0": 1.92, "HISS": 2.18, "HSE06, relaxed": 1.75}, "barrier's_range_across_methods": {"eV": 0.63, "percent_of_their_mean": 35}, "zero-point_change_eV": -0.06, "rates": {"100 °C": {"prefactor_THz": 320.0, "log10_of_the_rate_per_second": {"DD-PBE0": -11.4, "HISS": -14.9, "HSE06, relaxed": -9.1}, "range_in_decades": 5.8}, "250 °C": {"prefactor_THz": 270.0, "log10_of_the_rate_per_second": {"DD-PBE0": -4.0, "HISS": -6.5, "HSE06, relaxed": -2.4}, "range_in_decades": 4.1}, "400 °C": {"prefactor_THz": 250.0, "log10_of_the_rate_per_second": {"DD-PBE0": 0.1, "HISS": -1.9, "HSE06, relaxed": 1.3}, "range_in_decades": 3.2}}, "notes": ["At the saddle, in r²SCAN and HSE06, the highest filled level lies over the conduction edge or within 0.3 eV of it, so in a larger cell the band may take its electrons."]}]}], "note_on_the_runs": "A run of rough relaxations has up to four, with the time of all and the steps of the longest.", "run_times": ["rough r²SCAN relaxations of a search, in our DFT code, 14 runs (167 atoms): 118 to 532 s each on 8 vCPUs (AMD EPYC, Intel Xeon).", "rough r²SCAN bands, with their saddles and descents, in our DFT code, 71 runs (167 atoms): 91 to 1,869 s each on 8 vCPUs (AMD EPYC, Intel Xeon).", "a rough r²SCAN saddle and its descents, in our DFT code, 3 runs (167 atoms): 315 to 336 s each on 4 vCPUs (AMD EPYC 9755, Intel Xeon).", "r²SCAN saddle search and single point, in our DFT code, 5 runs (167 atoms): 313 to 488 s each on 8 vCPUs (AMD EPYC, AMD EPYC 9755).", "single points in HSE06, DD-PBE0, HISS, with the search for lower states, in our DFT code, 2 runs (167 atoms): 37 to 38 s each on one H100.", "HSE06 saddle search and single point, in our DFT code, 2 runs (167 atoms): 29 to 40 s each on one H100.", "r²SCAN relaxation and single point, in our DFT code, 4 runs (167 atoms): 175 to 264 s each on 8 vCPUs (AMD EPYC).", "HSE06 relaxation and single point, in our DFT code (167 atoms): 21 s on one H100.", "the whole cell's rough r²SCAN force constants, by finite differences, in our DFT code, 5 runs (167 atoms): 169 to 182 s each on one H200.", "the whole cell's rough r²SCAN force constants, by finite differences, in our DFT code, 3 runs (167 atoms): 164 to 171 s each on one H100.", "single points in HSE06, DD-PBE0, HISS, with the search for lower states, in our DFT code, 6 runs (167 atoms): 37 to 114 s each on one H200.", "HSE06 saddle search and single point, in our DFT code, 2 runs (167 atoms): 27 to 34 s each on one H200.", "HSE06 relaxation and single point, in our DFT code, 3 runs (167 atoms): 20 to 28 s each on one H200.", "single points in r²SCAN, HSE06, DD-PBE0, HISS, with the search for lower states, in our DFT code, 3 runs (167 atoms): 39 to 44 s each on one H100."]}